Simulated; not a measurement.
{"formula": "Cs2SnP4O13", "space_group": "P-1", "property": "Bader charges", "method": {"name": "r²SCAN, with Bader's analysis of the density", "program": "our DFT code", "known_error": "In our tests on over 100 crystals, our DFT code's and VASP's mean charges of an element differed by 0.01 e in the median, and by about 0.3 e at most, in perchlorates, where our DFT code's match a calculation with all the electrons."}, "notes": ["Sites are numbered by element in the order of the structure's list, and are given only where an element's atoms differ by 0.05 e or more.", "A Bader charge is not an oxidation state: in a salt it's usually smaller, and in an alloy it also counts how the atoms share the space.", "Our own script averages the atoms' charges, and gives any maximum of the density on a bond between two like atoms of a non-metal or metalloid to those atoms.", "The values leave out spin–orbit coupling.", "The remaining notes are on the crystal's structure and ground state.", "The gap in r²SCAN is typically 20 to 30% too narrow, by our tests."], "structure": {"cell": {"a": 5.187, "b": 8.093, "c": 15.958, "alpha": 85, "beta": 84.3, "gamma": 79.54}, "sites": [["Cs", "2i", 0.1849, 0.2401, 0.4903], ["Cs", "2i", 0.2326, 0.1945, 0.9732], ["Sn", "2i", 0.0499, 0.4383, 0.2411], ["P", "2i", 0.1648, 0.911, 0.6946], ["P", "2i", 0.1841, 0.8211, 0.2121], ["P", "2i", 0.3774, 0.7272, 0.8512], ["P", "2i", 0.474, 0.5977, 0.3388], ["O", "2i", 0.0162, 0.0967, 0.7137], ["O", "2i", 0.0447, 0.2012, 0.2957], ["O", "2i", 0.0607, 0.6761, 0.1876], ["O", "2i", 0.2296, 0.5846, 0.8358], ["O", "2i", 0.2265, 0.4637, 0.667], ["O", "2i", 0.2463, 0.9413, 0.1423], ["O", "2i", 0.2813, 0.8153, 0.9286], ["O", "2i", 0.3116, 0.9229, 0.6114], ["O", "2i", 0.3269, 0.3444, 0.1503], ["O", "2i", 0.3367, 0.4552, 0.3165], ["O", "2i", 0.3505, 0.86, 0.7689], ["O", "2i", 0.3693, 0.6708, 0.4194], ["O", "2i", 0.4363, 0.7412, 0.2601]], "relaxed_in": "r²SCAN", "starting_structure": "a guess, made by putting other elements into another crystal's structure, and relaxing or resizing it with learned potentials"}, "values": {"mean_charges_e": {"Cs": 0.92, "Sn": 2.74, "P": 3.87, "O": -1.54}, "charges_of_unlike_sites_e": {"O1": -1.61, "O2": -1.51, "O3": -1.51, "O4": -1.51, "O5": -1.51, "O6": -1.54, "O7": -1.55, "O8": -1.54, "O9": -1.5, "O10": -1.52, "O11": -1.61, "O12": -1.55, "O13": -1.6}, "mean_basin_volumes_Å3": {"Cs": 36.7, "Sn": 9.5, "P": 2.9, "O": 17.1}}, "ground_state": {"method": "r²SCAN", "program": "our DFT code", "energy_above_hull_meV_per_atom": 0, "magnetic_order": "none"}, "notes_on_the_results": {"notes": ["The basins leave out 3% of the cell, where the density is under 0.001 electrons per bohr³."]}, "run_times": {"this_property": ["Our DFT code, r²SCAN single point with Bader charges (40 atoms, 70 k-points): 90 s on 16 vCPUs (Intel Xeon)."]}}